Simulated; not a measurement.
{"material": "amorphous Si₇₃Al₁₇Ti₁₀ oxynitride with 33% N", "family": "silicate, aluminate and oxynitride glasses", "design": {"Al": 17, "Mg": 0, "Sr": 0, "La": 0, "Y": 0, "Sc": 0, "Ta": 0, "Ti": 10, "nitrogen": 33}, "nominal_atomic_percent": {"Si": 27.61, "Al": 6.43, "Ti": 3.78, "O": 41.66, "N": 20.52}, "method": "One small cell of this glass, which a learned potential quenched from the melt. r²SCAN in the DFT code relaxed the atoms without spin, in a cell whose volume the potential had set, and HSE06 was run on the result. A gap lies between a cell's highest filled and lowest empty levels at Γ, so tail and defect states count. The formation energy is from the elements' crystals and O₂ and N₂ molecules, with no correction. The quench is many orders of magnitude faster than any real melt's, and the glass has no hydrogen or pores, so a deposited film may be denser or lighter. This composition may crystallise, unmix or lose nitrogen when it is really melted.", "check_against_measurements": "None of these values has been checked against measurements.", "atoms_in_the_cell": {"Al": 6, "N": 16, "O": 33, "Si": 21, "Ti": 3}, "shows_crystalline_order": false, "formation_energy_ev_per_atom": -2.279, "r2scan_gap_ev": 2.283, "hse06_gap_ev": 3.383, "relaxation": {"converged": true, "steps": 6, "energy_change_ev": -0.151, "largest_force_left_ev_per_angstrom": 0.036}, "structure_from_the_learned_potential": {"cubic_cell_side_angstrom": 10.013, "positions_angstrom": {"Al": [[4.45, 1.742, 9.547], [3.006, 3.519, 1.902], [0.909, 8.762, 7.35], [3.463, 4.761, 5.053], [9.802, 6.037, 9.031], [8.25, 7.586, 5.854]], "N": [[3.057, 3.369, 7.699], [5.565, 0.781, 0.494], [0.24, 6.83, 0.687], [1.744, 4.759, 5.778], [6.63, 7.044, 6.577], [0.276, 2.332, 6.921], [7.555, 2.677, 9.547], [4.569, 3.267, 5.343], [5.932, 6.911, 3.759], [1.285, 9.542, 1.744], [0.646, 9.884, 8.775], [7.921, 6.538, 9.02], [8.049, 8.673, 4.357], [5.712, 4.78, 8.386], [5.375, 2.198, 7.994], [4.315, 4.48, 3.089]], "O": [[2.2, 1.887, 2.301], [9.391, 6.284, 5.691], [3.244, 5.674, 9.235], [0.047, 2.133, 10.008], [2.977, 0.916, 9.511], [2.243, 8.783, 6.309], [7.89, 0.241, 8.762], [3.942, 3.382, 0.259], [7.713, 3.357, 6.907], [0.423, 4.752, 7.837], [9.229, 4.704, 0.193], [5.574, 2.007, 2.993], [0.33, 0.477, 4.065], [2.892, 9.977, 4.017], [4.754, 8.74, 5.471], [4.149, 6.196, 5.655], [6.629, 5.339, 1.615], [9.219, 5.469, 2.833], [7.562, 7.883, 1.76], [5.848, 9.47, 2.952], [1.56, 4.475, 1.843], [8.678, 3.083, 2.118], [1.625, 6.99, 2.667], [9.458, 9.046, 6.318], [5.209, 7.357, 8.976], [6.928, 4.032, 3.906], [2.709, 7.991, 0.182], [8.295, 1.23, 5.459], [7.708, 0.806, 1.544], [3.604, 0.953, 6.349], [0.741, 7.035, 7.717], [9.281, 3.56, 4.691], [4.448, 6.651, 1.426]], "Si": [[1.458, 3.61, 7.072], [6.894, 8.25, 3.203], [9.064, 9.906, 4.904], [1.678, 0.495, 3.097], [4.042, 4.33, 8.82], [5.433, 3.346, 3.895], [3.378, 9.584, 5.533], [0.666, 5.852, 6.506], [3.953, 6.984, 9.938], [6.117, 0.769, 2.095], [4.224, 2.381, 6.741], [8.481, 4.071, 3.387], [6.404, 6.455, 8.198], [6.648, 3.32, 8.162], [7.16, 1.008, 9.99], [5.338, 5.849, 2.517], [8.872, 3.186, 0.514], [8.88, 2.666, 5.973], [1.471, 7.933, 1.283], [5.356, 7.212, 5.409], [0.668, 5.78, 2.058]], "Ti": [[8.009, 6.363, 0.885], [9.483, 1.166, 8.367], [1.442, 0.735, 0.271]]}}, "structure_relaxed_by_dft": {"cubic_cell_side_angstrom": 10.013, "positions_angstrom": {"Al": [[4.435, 1.707, 9.554], [3.02, 3.522, 1.914], [0.91, 8.791, 7.335], [3.486, 4.761, 5.058], [9.789, 6.033, 9.042], [8.242, 7.616, 5.879]], "N": [[3.04, 3.346, 7.699], [5.558, 0.767, 0.505], [0.249, 6.832, 0.684], [1.75, 4.766, 5.772], [6.627, 7.048, 6.591], [0.247, 2.351, 6.93], [7.591, 2.628, 9.488], [4.585, 3.252, 5.355], [5.925, 6.938, 3.768], [1.309, 9.551, 1.742], [0.617, 9.903, 8.773], [7.908, 6.542, 9.044], [8.085, 8.669, 4.353], [5.719, 4.773, 8.376], [5.355, 2.188, 8.007], [4.325, 4.489, 3.115]], "O": [[2.219, 1.898, 2.325], [9.409, 6.333, 5.701], [3.259, 5.642, 9.236], [0.045, 2.114, 9.994], [2.933, 0.929, 9.503], [2.22, 8.775, 6.262], [7.868, 0.167, 8.761], [3.946, 3.359, 0.269], [7.678, 3.347, 6.862], [0.426, 4.776, 7.827], [9.243, 4.677, 0.181], [5.633, 2.043, 2.974], [0.373, 0.473, 4.083], [2.942, 9.987, 4.007], [4.754, 8.736, 5.499], [4.152, 6.19, 5.691], [6.612, 5.367, 1.599], [9.215, 5.471, 2.809], [7.541, 7.891, 1.752], [5.891, 9.509, 2.985], [1.577, 4.475, 1.84], [8.649, 3.079, 2.103], [1.623, 6.974, 2.673], [9.442, 9.102, 6.35], [5.207, 7.348, 9.012], [6.939, 4.07, 3.925], [2.7, 7.966, 0.182], [8.293, 1.244, 5.428], [7.731, 0.774, 1.504], [3.576, 0.944, 6.362], [0.744, 7.067, 7.731], [9.295, 3.564, 4.659], [4.394, 6.631, 1.452]], "Si": [[1.44, 3.612, 7.07], [6.908, 8.264, 3.21], [9.085, 9.918, 4.897], [1.715, 0.495, 3.103], [4.053, 4.294, 8.818], [5.452, 3.353, 3.905], [3.384, 9.582, 5.527], [0.679, 5.878, 6.508], [3.944, 6.952, 9.95], [6.155, 0.784, 2.091], [4.205, 2.368, 6.75], [8.475, 4.075, 3.365], [6.392, 6.461, 8.211], [6.642, 3.303, 8.145], [7.143, 0.967, 9.961], [5.33, 5.864, 2.524], [8.857, 3.17, 0.499], [8.875, 2.683, 5.948], [1.481, 7.932, 1.305], [5.346, 7.209, 5.426], [0.671, 5.773, 2.035]], "Ti": [[8.01, 6.38, 0.909], [9.415, 1.148, 8.355], [1.414, 0.741, 0.258]]}}, "run_times": ["a learned potential's quench at 7 K/ps in LAMMPS, 4 melts to a run, 4 runs (399 to 402 atoms): 3,617 to 3,711 s each on 4 vCPUs (AMD EPYC).", "a learned potential's quench of 6 small cells in LAMMPS (82 atoms): 282 s on 4 vCPUs (AMD EPYC).", "r²SCAN relaxation, 6 runs (79 to 82 atoms): 19 to 64 s each on 16 vCPUs (AMD EPYC).", "r²SCAN single point, 6 runs (79 to 82 atoms): 8 to 25 s each on 16 vCPUs (AMD EPYC, Intel Xeon).", "HSE06 single point, 6 runs (79 to 82 atoms): 24 to 111 s each on 16 vCPUs (AMD EPYC, Intel Xeon)."]}